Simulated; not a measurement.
{"material": "amorphous Si₅₃La₄₇ oxynitride with 5% N", "family": "silicate, aluminate and oxynitride glasses", "design": {"Al": 0, "Mg": 0, "Sr": 0, "La": 47, "Y": 0, "Sc": 0, "Ta": 0, "Ti": 0, "nitrogen": 5}, "nominal_atomic_percent": {"Si": 19.47, "La": 17.27, "O": 60.1, "N": 3.16}, "method": "One small cell of this glass, which a learned potential quenched from the melt. r²SCAN in the DFT code relaxed the atoms without spin, in a cell whose volume the potential had set, and HSE06 was run on the result. A gap lies between a cell's highest filled and lowest empty levels at Γ, so tail and defect states count. The formation energy is from the elements' crystals and O₂ and N₂ molecules, with no correction. The quench is many orders of magnitude faster than any real melt's, and the glass has no hydrogen or pores, so a deposited film may be denser or lighter. This composition may crystallise, unmix or lose nitrogen when it is really melted.", "check_against_measurements": "None of these values has been checked against measurements.", "atoms_in_the_cell": {"La": 14, "N": 2, "O": 48, "Si": 15}, "shows_crystalline_order": false, "formation_energy_ev_per_atom": -3.248, "r2scan_gap_ev": 3.851, "hse06_gap_ev": 5.004, "relaxation": {"converged": true, "steps": 8, "energy_change_ev": -0.126, "largest_force_left_ev_per_angstrom": 0.017}, "structure_from_the_learned_potential": {"cubic_cell_side_angstrom": 10.516, "positions_angstrom": {"La": [[9.973, 0.676, 2.501], [3.413, 10.084, 3.958], [1.519, 3.371, 4.459], [6.289, 6.92, 2.813], [5.812, 1.536, 10.465], [7.277, 2.008, 6.769], [0.193, 6.696, 6.404], [4.288, 4.948, 6.533], [9.732, 4.223, 1.148], [6.843, 5.118, 9.356], [3.054, 4.594, 0.695], [2.954, 1.423, 7.96], [7.915, 8.874, 9.642], [1.708, 8.485, 0.755]], "N": [[7.706, 4.779, 3.044], [10.189, 8.913, 5.111]], "O": [[5.488, 3.186, 5.414], [6.039, 0.997, 4.106], [2.563, 5.184, 2.926], [8.398, 7.461, 7.825], [4.31, 5.544, 8.95], [2.657, 7.895, 3.217], [4.007, 10.09, 6.334], [5.441, 3.08, 2.678], [7.301, 3.346, 0.753], [0.674, 7.999, 8.449], [5.947, 7.513, 9.78], [8.037, 9.926, 3.81], [8.136, 6.91, 0.678], [3.535, 1.93, 4.191], [7.931, 1.042, 9.181], [6.322, 6.104, 7.015], [1.052, 4.23, 10.0], [2.305, 6.096, 5.359], [1.981, 2.71, 1.997], [7.109, 0.259, 1.577], [1.057, 10.333, 6.986], [7.645, 7.665, 5.247], [0.75, 0.863, 4.597], [0.19, 6.552, 1.379], [9.833, 1.761, 0.454], [5.585, 9.146, 3.168], [2.072, 10.085, 9.362], [9.71, 2.998, 3.262], [6.309, 8.852, 7.145], [10.016, 10.26, 9.112], [9.094, 4.413, 9.323], [3.984, 8.101, 8.154], [0.459, 4.717, 7.403], [10.102, 5.151, 4.564], [4.117, 0.723, 1.804], [9.106, 0.637, 6.287], [3.243, 2.101, 10.366], [5.068, 0.082, 8.643], [4.594, 6.303, 4.256], [2.743, 3.16, 6.604], [9.738, 8.981, 1.058], [5.625, 5.204, 1.278], [3.429, 7.135, 0.19], [8.277, 3.53, 5.529], [1.684, 0.165, 1.685], [5.983, 3.108, 8.514], [10.395, 2.309, 8.483], [8.798, 7.585, 3.083]], "Si": [[8.854, 4.163, 4.182], [6.624, 10.376, 3.056], [4.807, 9.402, 7.559], [5.078, 2.36, 4.108], [10.452, 10.49, 5.735], [7.14, 7.461, 6.808], [9.52, 1.293, 9.451], [4.413, 7.116, 9.409], [2.729, 1.423, 1.305], [0.856, 9.579, 8.442], [8.751, 8.562, 4.407], [0.041, 3.969, 8.734], [9.388, 7.46, 1.554], [2.988, 6.433, 3.891], [6.579, 4.067, 2.021]]}}, "structure_relaxed_by_dft": {"cubic_cell_side_angstrom": 10.516, "positions_angstrom": {"La": [[9.942, 0.699, 2.475], [3.383, 10.113, 3.985], [1.514, 3.401, 4.477], [6.28, 6.906, 2.844], [5.835, 1.534, 10.473], [7.259, 1.933, 6.723], [0.171, 6.675, 6.419], [4.272, 4.96, 6.521], [9.713, 4.248, 1.14], [6.831, 5.084, 9.319], [3.066, 4.581, 0.687], [2.958, 1.447, 7.959], [7.955, 8.856, 9.577], [1.715, 8.47, 0.779]], "N": [[7.667, 4.751, 3.074], [10.196, 8.896, 5.11]], "O": [[5.5, 3.241, 5.377], [6.028, 1.003, 4.156], [2.55, 5.22, 2.889], [8.417, 7.451, 7.778], [4.323, 5.536, 8.952], [2.626, 7.924, 3.226], [4.04, 10.139, 6.399], [5.441, 3.017, 2.631], [7.292, 3.398, 0.732], [0.656, 7.998, 8.466], [5.966, 7.49, 9.754], [8.041, 9.954, 3.84], [8.149, 6.934, 0.665], [3.538, 1.948, 4.205], [7.955, 1.065, 9.136], [6.32, 6.118, 6.984], [1.047, 4.235, 10.004], [2.263, 6.065, 5.33], [2.005, 2.712, 2.01], [7.116, 0.33, 1.645], [1.08, 10.308, 6.989], [7.63, 7.671, 5.226], [0.813, 0.827, 4.599], [0.171, 6.581, 1.407], [9.794, 1.792, 0.442], [5.578, 9.155, 3.182], [2.11, 10.055, 9.358], [9.684, 2.969, 3.255], [6.339, 8.868, 7.153], [10.045, 10.269, 9.127], [9.1, 4.377, 9.307], [4.006, 8.08, 8.13], [0.467, 4.68, 7.385], [10.058, 5.144, 4.545], [4.092, 0.676, 1.835], [9.143, 0.651, 6.264], [3.276, 2.086, 10.385], [5.122, 0.014, 8.732], [4.556, 6.335, 4.261], [2.752, 3.172, 6.594], [9.73, 9.014, 1.084], [5.579, 5.196, 1.319], [3.449, 7.155, 0.172], [8.294, 3.464, 5.546], [1.642, 0.179, 1.642], [5.913, 3.111, 8.517], [10.455, 2.293, 8.485], [8.767, 7.6, 3.08]], "Si": [[8.832, 4.125, 4.19], [6.614, 10.384, 3.1], [4.834, 9.4, 7.597], [5.08, 2.376, 4.103], [10.484, 10.475, 5.728], [7.136, 7.467, 6.784], [9.539, 1.302, 9.437], [4.429, 7.11, 9.394], [2.731, 1.411, 1.315], [0.88, 9.569, 8.451], [8.747, 8.578, 4.406], [0.054, 3.956, 8.727], [9.376, 7.497, 1.559], [2.957, 6.455, 3.88], [6.555, 4.059, 2.025]]}}, "run_times": ["a learned potential's quench at 7 K/ps in LAMMPS, 4 melts to a run, 4 runs (400 to 403 atoms): 3,907 to 4,088 s each on 4 vCPUs (AMD EPYC).", "a learned potential's quench of 6 small cells in LAMMPS (79 atoms): 261 s on 4 vCPUs (AMD EPYC).", "r²SCAN relaxation, 6 runs (79 to 84 atoms): 38 to 123 s each on 16 vCPUs (AMD EPYC, Intel Xeon).", "r²SCAN single point, 6 runs (79 to 84 atoms): 5 to 15 s each on 16 vCPUs (AMD EPYC, Intel Xeon).", "HSE06 single point, 6 runs (79 to 84 atoms): 15 to 47 s each on 16 vCPUs (AMD EPYC, Intel Xeon)."]}